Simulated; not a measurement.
{"formula": "Hf4VN4", "space_group": "I4/m", "property": "magnetocrystalline anisotropy and orbital moments", "method": {"name": "r²SCAN with spin–orbit coupling, in the projected form, by second variation, summed by tetrahedra", "program": "dft", "known_error": "On 20 ferromagnetic metals in our tests, given their measured structures and orders, it had the measured easy direction for 16 and the anisotropy constant within a factor of two for 10, but another order can reverse its sign. r²SCAN has no unique form for spins that can tilt. On 60 random magnets with small cells, in the DFT code but with smearing, older PAW data and coarser k-meshes, the spin–orbit part in its multicollinear form, which we trust less, differed from the projected form's by a median of 21%, and had the other sign for 6. In the projected form, second variation came within 10% of self-consistent runs for 56 of the 58 of those that had both."}, "notes": ["With so heavy an element, second variation can be a third off a self-consistent result.", "The anisotropy is for 0 K, and includes the dipolar energy. We haven't tested the orbital moments against measurements.", "The remaining notes are on the crystal's structure and ground state.", "A non-collinear magnetic order, of which none was calculated, may be lower.", "r²SCAN can give a metal moments that are too large, or that the real one lacks, and can choose the wrong order."], "structure": {"cell": {"a": 6.986, "c": 4.528}, "sites": [["Hf", "8h", 0.1977, 0.3941, 0], ["V", "2a", 0, 0, 0], ["N", "8h", 0.0981, 0.7003, 0]], "relaxed_in": "r²SCAN", "starting_structure": "a guess, made by putting other elements into a known structure and scaling its cell"}, "values": {"anisotropy_constant_MJ_per_m3": 0.81, "anisotropy_energy_meV_per_magnetic_atom": 0.56, "easy_axis": "c", "direction_is_clear_of_the_k_point_error": true, "spin_magnetisation_T": 0.13, "orbital_moments_μB": {"spins along c": {"Hf": -0.024, "V": -0.029}, "spins along a": {"Hf": -0.011, "V": 0.015}}}, "ground_state": {"method": "r²SCAN", "program": "dft", "energy_above_hull_meV_per_atom": 114, "magnetic_order": "ferromagnetic"}, "notes_on_the_results": {"notes": ["Spin–orbit coupling is added to the collinear state by second variation. In r²SCAN the spin moments within atomic spheres are Hf −0.05, V 1.34 μB.", "The easy axis is c. Spins at right angles to it, along a, cost 0.56 meV per magnetic atom more, so K = 0.81 MJ/m³, to within about 0.12 from the k-points and how they are summed.", "In meV per magnetic atom, the energy along a less that along c is made of +0.390 from spin–orbit coupling in second variation with smearing, +0.169 from removing the smearing and +0.001 from the dipolar fields between the atoms (without a sample's shape). Half the change in each element's spin–orbit energy is Hf +0.344, V +0.030, N +0.001. That splits what two elements cause together equally between them, and would add up to the first part if second order were exact.", "Orbital moments are means over a site's atoms, projected on orthogonalised (Löwdin) atomic orbitals, in second variation, and positive where parallel to the atom's spin.", "The anisotropy field 2|K|/M would be 15.9 T and the hardness 7.86, but no field, magnetic hardness or energy product is given as a value where μ₀M is under 0.2 T.", "The dipolar part is summed over the spin density of the run without spin–orbit coupling. It leaves out each atom's field on itself, taking an atom to be all the points that lie nearest to it. With touching spheres as the atoms, it would be +0.01 meV per magnetic atom, in place of +0.00.", "In its projected form, r²SCAN sees the spin density only along the direction that is being tested, so a tilt of the spins away from that direction has no exchange field.", "The finest k-mesh has 9,720 points. The directions' energies are summed on it by tetrahedra, which have no smearing but converge more slowly with the k-mesh. The density, the spin and orbital moments and the elements' shares have a Gaussian smearing of 0.1 eV. The PAW data and the cutoff, of 561 eV, are the defaults of the DFT code."]}, "run_times": {"this_property": ["r²SCAN single point (9 atoms, 360 k-points, spin-polarised): 25 s on 4 vCPUs (Intel Xeon).", "NumPy and SciPy, dipolar sum over the spin density: 5 s on 4 vCPUs (Intel Xeon).", "r²SCAN single point with force-theorem magnetic anisotropy, continued from the converged state, 2 runs (9 atoms, 360 k-points, spin-polarised): 4.8 min (2,880-point k-mesh for the non-self-consistent bands) and 11 min (9,720-point k-mesh for the non-self-consistent bands) on 4 vCPUs (Intel Xeon).", "Together these used 64 vCPU-minutes."]}}